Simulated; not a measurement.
{"reaction": "RhCl3 + Al(N(CH3)2)3 → Rh(N(CH3)2)Cl2 + Al(N(CH3)2)2Cl", "what": "Exchange of ligands in the gas: Cl on Rh changes places with N(CH3)2 on the Al of Al(N(CH3)2)3.", "about": "One reaction of two uncharged molecules in the gas. The first is a precursor for atomic layer or chemical vapour deposition, a fragment of one or the product of its earlier exchanges, and the other a co-reactant, etchant, by-product or radical that it may meet. Such reactions run where doses overlap, and are only analogues of those on a surface. The reaction was listed by rule, so the same pair may react faster in another way, and its molecules may never have been made. Each is taken as a monomer, though some, such as BH3 and many of Al's, dimerise. Formulas show which atoms are joined, and no multiple bonds.", "method": {"program": "PySCF 2.15.1, in Gaussian basis sets with density fitting. Elements beyond Kr have scalar-relativistic core potentials, and lighter ones no relativity.", "search": "The learned potential OrbMol-v2 searched each molecule's shapes, conformers and spins. It sought the path from random guesses with the bonds half made, and by drawing the free molecules together, and followed each saddle down on both sides. Isomers of one complex are taken to interconvert freely.", "structures": "The lowest few forms of each molecule and the lowest path's saddles were relaxed in ωB97X-D3(BJ), in def2-TZVP with def2-SVP on C and H. So were that path's intermediates, and the reactants' complex and the deepest one where the potential binds them by over 34 kJ/mol, in one whole spin. That functional also gave the harmonic vibrations (by finite differences), the dipoles, the Mayer bond orders and the Hirshfeld charges, whose free atoms are spherical, spin-restricted Hartree–Fock ones.", "energies": "Single points on those structures in def2-TZVPD, with no counterpoise correction. ωB97M-V is the main method, and each molecule has the spin that is lowest in it. Open shells are unrestricted, and so is a singlet saddle, pair's complex or molecule with a partly filled d shell, where ωB97X-D3(BJ) finds that lower. Those states were tested for stability only in that functional, from which the others start. The d⁰ molecules of Cr, Ru and Os were tested too, unless a doubt says otherwise, but are taken as open shells only where all four functionals prefer that by 8 kJ/mol or more, since exact exchange favours it. Other singlet molecules are restricted and untested. r²SCAN has no exact exchange, and usually puts barriers too low. Spin–orbit coupling is left out, but for the levels of free O, OH and halogen atoms, which are from separate first-order PBE0 runs in our DFT code.", "thermal_terms": "Ideal gases at 1 bar, of rigid rotors with unscaled harmonic vibrations, each in one conformer. The entropy of modes under about 100 cm⁻¹ is damped by Grimme's formula. All the methods share these terms.", "rates": "Transition-state theory from the free reactants over each saddle, with Eckart's tunnelling. That is in series with their meeting, as hard spheres 5 Å across, and with the products' parting, by detailed balance with such a meeting (or for a single product, with its falling apart at kT/h). They're forward rates, in the limit of high pressure, with any complex in a steady state. An error of 10 kJ/mol changes one eightfold at 300 °C. The shared entropies' error can be tenfold too, and isn't in the spread."}, "known_errors": ["Against measurements on small molecules, ωB97M-V missed three of our five marks. Its reaction enthalpies are off by 7 kJ/mol on average (8%) in 27 cases with no transition metal, which passed, and by 20 (24%) in 14 with one, which missed. Its 16 rates of abstraction are off threefold on average, which passed. Its 12 other rates are off twentyfold, and their changes between like cases by 106%, which missed. The worst are its only two of transition metals: Ti(NMe2)4 with NH3 is ten million times too slow, for no known reason, and Fe(CO)4 with H2, which changes spin, 20,000 times too fast. Its 20 activation energies are off by 7 kJ/mol (42%), which missed. In that order CCSD(T), which lacks that Ti case, is off by 6%, 16%, elevenfold, eightfold and 21%. Four more cases have no calculated rate. Nearly all the rates are of silanes and germanes, and none is of Mo, W, Ru, Rh or Ir, nor of an exchange between centres, a silylation, an addition to an oxo or a transfer of O.", "In 47 random cases with a rate, most of them small, a separate search from other random starts gave one over ten times higher in 1 (2%), by 300,000 times, and over ten times lower in 2.", "DFT refines only the potential's lowest saddle for a stage, unless that fails. "], "molecules": {"RhCl3": {"spin": "singlet", "other_spins_over_it_kJ_mol": {"triplet": {"ωB97M-V": 8.6, "PW6B95-D3(BJ)": -3.1, "PBE0-D3(BJ)": -10.5, "r²SCAN-D4": -22.6}, "quintet": {"ωB97M-V": 30.4, "PW6B95-D3(BJ)": 22.2, "PBE0-D3(BJ)": 11.1, "r²SCAN-D4": -10.9}}, "reacting_bonds": ["Rh–Cl 2.16 Å, order 1.09"], "charges_e": ["Rh +0.47"], "dipole_D": 2.44, "symmetry_number": 3}, "Al(N(CH3)2)3": {"spin": "singlet", "reacting_bonds": ["Al–N 1.78 Å, order 1.11"], "charges_e": ["Al +0.58"], "dipole_D": 0.0, "symmetry_number": 6}, "Rh(N(CH3)2)Cl2": {"spin": "triplet", "other_spins_over_it_kJ_mol": {"singlet": {"ωB97M-V": 6.9, "PW6B95-D3(BJ)": -1.3, "PBE0-D3(BJ)": -1.5, "r²SCAN-D4": -4.3}}, "reacting_bonds": ["Rh–N 1.86 Å, order 1.03"], "charges_e": ["Rh +0.41"], "dipole_D": 4.47, "symmetry_number": 2}, "Al(N(CH3)2)2Cl": {"spin": "singlet", "reacting_bonds": ["Al–Cl 2.10 Å, order 1.13"], "charges_e": ["Al +0.57"], "dipole_D": 2.26, "symmetry_number": 2}}, "reaction_enthalpy_at_298_K_kJ_mol": {"ωB97M-V": -126.2, "PW6B95-D3(BJ)": -126.9, "PBE0-D3(BJ)": -137.8, "r²SCAN-D4": -146.1, "range": "19.9 kJ/mol, 15% of their mean size", "signs": "agree"}, "of_which_zero_point_kJ_mol": -1.1, "reaction_entropy_at_298_K_J_mol_K": 38.5, "ωB97M-V_reaction_free_energy_at_1_bar_kJ_mol": {"100 °C": -140.4, "200 °C": -143.9, "300 °C": -147.4, "400 °C": -150.9}, "paths": [{"whole_spin": "singlet", "tries": 116, "path": "The lowest found. A lower one may exist.", "stages": [{"no_barrier": "On the potential the free reactants can fall together into an intermediate with both the old and the new bonds with no barrier. ωB97X-D3(BJ) single points at 21 places on that approach, from +6 to -356 kJ/mol over those molecules in their lowest spins, show none over 4 kJ/mol, though one between two of them wouldn't show, and that functional and basis tend to bind more than ωB97M-V does."}, {"imaginary_mode_cm-1": "294i", "enthalpy_over_the_free_reactants_at_298_K_kJ_mol": {"ωB97M-V": -141.9, "PW6B95-D3(BJ)": -151.9, "PBE0-D3(BJ)": -155.7, "r²SCAN-D4": -168.8, "range": "26.9 kJ/mol, 17% of their mean size", "signs": "agree"}, "of_which_zero_point_kJ_mol": 3.3, "entropy_at_298_K_J_mol_K": -191.4, "parting": ["Rh–Cl 2.52 Å, order 0.51", "Al–N 2.39 Å, order 0.21"], "forming": ["Rh–N 1.94 Å, order 0.88", "Al–Cl 2.18 Å, order 0.79"], "charge_on_the_first_reactants_atoms_e": -0.28, "spin_on_them": -0.57, "structure_Å": "Rh 0.00 0.00 0.00; Cl -1.21 1.92 -0.23; Cl -0.31 -0.87 -2.35; Cl 1.78 -1.41 0.32; Al -1.53 -2.16 -1.10; C -2.64 -0.46 1.29; H -2.55 0.17 2.20; H -3.34 -1.29 1.50; H -3.01 0.15 0.47; N -1.32 -1.01 1.00; C -0.83 -1.86 2.08; H -0.43 -1.21 2.88; H -0.03 -2.50 1.72; H -1.66 -2.45 2.49; C -4.29 -2.86 -1.23; H -4.99 -2.61 -0.41; H -3.85 -3.85 -1.02; H -4.89 -2.97 -2.15; N -3.26 -1.86 -1.40; C -3.79 -0.59 -1.86; H -4.56 -0.19 -1.16; H -4.27 -0.69 -2.85; H -3.00 0.17 -1.94; C -1.53 -4.61 0.33; H -1.81 -5.59 -0.12; H -0.88 -4.83 1.19; H -2.46 -4.16 0.72; N -0.89 -3.73 -0.62; C 0.38 -4.27 -1.10; H 0.23 -5.23 -1.63; H 1.08 -4.45 -0.27; H 0.86 -3.57 -1.79"}], "lowest_complexes_found": [{"what": "an intermediate with both the old and the new bonds", "enthalpy_over_the_free_reactants_at_298_K_kJ_mol": {"ωB97M-V": -361.4, "PW6B95-D3(BJ)": -359.2, "PBE0-D3(BJ)": -359.0, "r²SCAN-D4": -357.4, "range": "4.0 kJ/mol, 1% of their mean size", "signs": "agree"}, "entropy_at_298_K_J_mol_K": -211.2, "parting": ["Rh–Cl 2.50 Å, order 0.53", "Al–N 1.92 Å, order 0.62"], "forming": ["Rh–N 2.01 Å, order 0.81", "Al–Cl 2.22 Å, order 0.81"], "other_bonds_between_the_two": ["Rh–N 2.15 Å, order 0.50"], "charge_on_the_first_reactants_atoms_e": -0.29}, {"what": "the products' complex", "enthalpy_over_the_free_reactants_at_298_K_kJ_mol": {"ωB97M-V": -353.5, "PW6B95-D3(BJ)": -352.3, "PBE0-D3(BJ)": -358.0, "r²SCAN-D4": -368.2, "range": "15.9 kJ/mol, 4% of their mean size", "signs": "agree"}, "entropy_at_298_K_J_mol_K": -197.0, "parting": ["Rh–Cl 4.76 Å, order 0.00", "Al–N 4.09 Å, order 0.00"], "forming": ["Rh–N 1.84 Å, order 1.17", "Al–Cl 2.12 Å, order 1.14"], "other_bonds_between_the_two": ["Rh–N 2.03 Å, order 0.58", "Cl–Al 2.24 Å, order 0.69"], "charge_on_the_first_reactants_atoms_e": -0.27}, {"what": "the reactants' complex", "enthalpy_over_the_free_reactants_at_298_K_kJ_mol": {"ωB97M-V": -142.0, "PW6B95-D3(BJ)": -145.2, "PBE0-D3(BJ)": -140.4, "r²SCAN-D4": -150.7, "range": "10.3 kJ/mol, 7% of their mean size", "signs": "agree"}, "entropy_at_298_K_J_mol_K": -233.1, "parting": ["Rh–Cl 2.26 Å, order 0.94", "Al–N 1.81 Å, order 1.06"], "forming": ["Rh–N 2.37 Å, order 0.25", "Al–Cl 4.02 Å, order 0.00"], "other_bonds_between_the_two": ["Rh–Al 2.31 Å, order 0.37", "Rh–N 2.37 Å, order 0.25", "Rh–N 2.37 Å, order 0.25"], "charge_on_the_first_reactants_atoms_e": -0.45}]}, {"whole_spin": "triplet", "tries": 100, "path": "The lowest found. A lower one may exist.", "stages": [{"no_barrier": "On the potential the free reactants can fall together into the products' complex with no barrier. ωB97X-D3(BJ) single points at 26 places on that approach, from -15 to -352 kJ/mol over those molecules in their lowest spins, show none over 4 kJ/mol, though one between two of them wouldn't show, and that functional and basis tend to bind more than ωB97M-V does."}]}], "rates": {"whole_spin": "triplet", "no_saddle": "The methods enter only by the reaction's free energy, so their agreement says nothing of the rate's error.", "°C": [100, 200, 300, 400], "log10_rate_constant_cm3_per_molecule_and_s": {"hard spheres": [-9.6, -9.6, -9.5, -9.5]}, "ωB97M-V_log10_chance_per_collision": [0.0, 0.0, 0.0, 0.0], "ωB97M-V_limited_at_300_°C_by": "the reactants' meeting, so this is only a ceiling, and the need to line up can make the real rate far lower"}, "doubts": ["Some of these results are doubtful; see the notes after them."], "notes_on_the_results": {"doubts": ["RhCl3 is lower as a triplet in PW6B95-D3(BJ) (3 kJ/mol) and PBE0-D3(BJ) (10 kJ/mol) and r²SCAN-D4 (23 kJ/mol), but every method's values are for the singlet.", "RhCl3 is lower as a quintet in r²SCAN-D4 (11 kJ/mol), but every method's values are for the singlet.", "Rh(N(CH3)2)Cl2 is lower as a singlet in r²SCAN-D4 (4 kJ/mol), but every method's values are for the triplet.", "The singlet saddle mixes spins (⟨S²⟩ is 1.01 in ωB97M-V, for 0), so one determinant describes it poorly, and nothing was projected out.", "The rate is the triplet path's, which the reactants in their lowest spins can reach only by a change of spin. That crossing wasn't calculated, and can make it far slower.", "At 100 °C and 1 bar a complex's free energy in ωB97M-V is 142 kJ/mol under both the free reactants' and the products'. So once collisions have cooled it the pair can be held there, and the products may come far more slowly than this rate, which counts only free reactants."]}, "run_times": ["search over shapes, conformers and spins, with the learned potential OrbMol-v2, 3 runs (4 to 20 atoms): 26 to 76 s each on 4 vCPUs (AMD EPYC).", "ωB97X-D3(BJ) relaxations and vibrations, and single points in four functionals, in PySCF, 2 runs (4 to 28 atoms): 1,302 to 2,170 s each on 16 vCPUs (AMD EPYC).", "search over shapes, conformers and spins, with the learned potential OrbMol-v2 (28 atoms): 123 s on 16 vCPUs (AMD EPYC).", "ωB97X-D3(BJ) relaxations and vibrations, and single points in four functionals, in PySCF, 2 runs (12 to 20 atoms): 1,005 to 1,814 s each on 8 vCPUs (AMD EPYC).", "search for a reaction's path, with the learned potential OrbMol-v2, 2 runs (32 atoms): 1,883 to 2,224 s each on 16 vCPUs (AMD EPYC).", "ωB97X-D3(BJ) single points along a path, in PySCF, 2 runs (32 atoms): 11,364 to 16,150 s each on 32 vCPUs (AMD EPYC).", "ωB97X-D3(BJ) saddle search and vibrations, and single points in four functionals, in PySCF (32 atoms): 9,505 s on 32 vCPUs (AMD EPYC).", "ωB97X-D3(BJ) relaxation of a complex, its vibrations, and single points in four functionals, in PySCF, 3 runs (32 atoms): 5,870 to 8,438 s each on 32 vCPUs (AMD EPYC, Intel Xeon)."]}